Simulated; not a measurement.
{"formula": "Ca2Ru7O18", "space_group": "P-1", "property": "Bader charges", "method": {"name": "r²SCAN, with Bader's analysis of the density", "program": "our DFT code", "known_error": "In our tests on over 100 crystals, our DFT code's and VASP's mean charges of an element differed by 0.01 e in the median, and by about 0.3 e at most, in perchlorates, where our DFT code's match a calculation with all the electrons."}, "notes": ["Sites are numbered by element in the order of the structure's list, and are given only where an element's atoms differ by 0.05 e or more.", "A Bader charge is not an oxidation state: in a salt it's usually smaller, and in an alloy it also counts how the atoms share the space.", "Our own script averages the atoms' charges, and gives any maximum of the density on a bond between two like atoms of a non-metal or metalloid to those atoms.", "The remaining notes are on the crystal's structure and ground state.", "r²SCAN can choose the wrong magnetic order, or give one to a crystal that really has none."], "caution": "The crystal's structure or ground state is in some doubt; see the notes after the results.", "values": {"mean_charges_e": {"Ca": 1.68, "Ru": 2.01, "O": -0.97}, "charges_of_unlike_sites_e": {"Ru1": 1.94, "Ru2": 1.94, "Ru3": 2.06, "Ru4": 2.06, "O1": -1.02, "O2": -0.96, "O3": -0.82, "O4": -1.0, "O5": -0.99, "O6": -1.04, "O7": -0.95, "O8": -1.07, "O9": -0.88}, "mean_basin_volumes_Å3": {"Ca": 13.3, "Ru": 10.2, "O": 11.8}}, "structure": {"cell": {"a": 6.553, "b": 6.988, "c": 7.615, "alpha": 92.17, "beta": 95.2, "gamma": 116.11}, "sites": [["Ca", "2i", 0.3226, 0.6753, 0.0679], ["Ru", "1a", 0, 0, 0], ["Ru", "2i", 0.1629, 0.3786, 0.6946], ["Ru", "2i", 0.2111, 0.8834, 0.689], ["Ru", "2i", 0.3837, 0.2826, 0.381], ["O", "2i", 0.0472, 0.2706, 0.9132], ["O", "2i", 0.0884, 0.1298, 0.2467], ["O", "2i", 0.0963, 0.7589, 0.4584], ["O", "2i", 0.1087, 0.6101, 0.7875], ["O", "2i", 0.2742, 0.1658, 0.6024], ["O", "2i", 0.2982, 0.0256, 0.9271], ["O", "2i", 0.319, 0.5164, 0.4814], ["O", "2i", 0.4841, 0.5402, 0.8131], ["O", "2i", 0.4889, 0.0822, 0.3194]], "relaxed_in": "r²SCAN", "starting_structure": "a guess, made by putting other elements into another crystal's structure, and relaxing or resizing it with learned potentials"}, "ground_state": {"method": "r²SCAN", "program": "our DFT code", "energy_above_hull_meV_per_atom": 48, "magnetic_order": "antiferromagnetic"}, "notes_on_the_results": {"notes": ["The remaining notes are on the crystal's structure and ground state.", "Against the structure on which the magnetic orders were first compared, the lowest one's relaxation strains the crystal by up to 1.5% and shifts atoms by up to 0.12 Å.", "Without a U, the gap in r²SCAN of a compound with moments on an open d shell can be several times too narrow.", "The ground state leaves out spin–orbit coupling, which is strong on Ru, and can change or remove the moments, and with them the order and any gap."]}, "run_times": {"this_property": ["Our DFT code, r²SCAN single point with Bader charges (54 atoms, 192 k-points, spin-polarised): 14 min on 16 vCPUs (AMD EPYC)."]}}